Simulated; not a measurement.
{"material": "P6/mmm YSi₂(10-10) on C2/m Lu₂Si₂O₇(110)", "family": "metals on semiconductors and insulators", "design": {"substrate": "Lu2Si2O7", "film": "YSi2 P6/mmm", "fit": 1}, "method": "One abrupt interface between two stoichiometric slabs in vacuum, at 0 K, with the film strained to the substrate. Indices are on the axes of each space group's standard setting. Each crystal was relaxed beforehand in r²SCAN+rVV10 in VASP. The learned potential PET-MAD ranked its faces and endings, and with D3 chose the arrangement, and but for magnetic metals and some other magnets set the film's thinning and inner displacements and each slab's far face, which DFT holds as they are. r²SCAN+rVV10 in our DFT code (PAW, 480 eV, dipole correction) relaxed up to 6 Å on each side of the interface, and the same atoms of each slab alone, for up to three pairs of endings. The values are those of the pair with the highest work of separation less the cost of its two cuts, which is the potential's less what the bare slabs gain in DFT. Band edges are those of the unstrained bulk crystals in HSE06, plus any spin–orbit shift from r²SCAN in VASP, lined up by the atoms' potentials in each slab's middle, and followed to the interface along any field there.", "check_against_measurements": {"summary": "The barriers were compared with published measurements on 249 pairs, whatever face was measured and with a pair's two barriers related by its measured gap, and were 0.45 eV off for electrons and 0.53 for holes (root mean square), with the largest misses on wide gaps. Their differences between two substrates under one metal beat predicting none, though for electrons only narrowly without the gaps of over 5 eV, but those between two metals on one substrate didn't: they were 0.44 eV off against 0.38, though 70% of those measured at 0.2 eV or more had the right sign. The works were compared with those of 62 pairs, mostly from liquid drops on ceramics or glass and then raised by 28% (the median by which the solid metals' calculated surface energies exceed their liquids' measured surface tensions), and were 0.76 J/m² too high on average, most of all on nitrides, SiC and diamond, and their differences were worse than predicting none (1.04 against 0.54 J/m²). The dipole is unchecked. Where two metals' barriers were calculated to differ by 0.65 eV or more, the measured difference was typically a third of that, so a ranking of metals is the calculation's, and may not hold in real contacts. The 25 electron barriers that were calculated at 0.6 eV or less, with 1.5 eV or more for holes, were 0.5 eV too low on average. About a fifth of the library was added after this comparison: most of its magnets, ordered alloys and semimetals, every crystal of over 24 atoms, and those with Pr, Nd or a noble gas. Eleven electron barriers with those metals, seven of them Cr's, were then 0.77 eV off, or 0.43 without Cr on BN, which was 2.2 eV too low. Three more were stopped unfinished.", "properties": {"electron barrier": {"bar": "missed, with an error in a change of substrate of 0.63 eV, against a bar of 0.40 and 1.31 for predicting no change", "least_change_taken_as_resolved": "0.65 eV"}, "hole barrier": {"bar": "missed, with an error in a change of substrate of 0.80 eV, against a bar of 0.40 and 1.71 for predicting no change", "least_change_taken_as_resolved": "0.8 eV"}}, "failed": {"a barrier's change between two metals on one substrate": "an error of 0.44 eV, against a bar of 0.40 and 0.38 for predicting no change", "work of separation": "an error in a change of 1.04 J/m², against a bar of 0.45 and 0.54 for predicting no change"}}, "known_limit": "Against measurements of liquid metals on crystals with a gap, this method's works of separation did worse than predicting no change. They are those of ideal, clean faces, and can be many times the measured ones, above all on diamond, SiC and nitrides. Where our DFT code holds a lanthanide's 4f shell in the core, it uses pslibrary's PAW files with an added f projector. That projector was set by agreement with VASP, so a repeat in VASP isn't wholly independent.", "warnings": ["The 4f electrons of Lu are held in the core, as for a trivalent atom, by pslibrary's PAW files with an added f projector that was set by agreement with VASP.", "Nothing tests how far the two crystals would react in time, or whether this interface could be grown. Other faces, endings or oxygen contents can give very different values."], "substrate": {"formula": "Lu2Si2O7", "space_group": "C2/m", "lattice_lengths_A": [6.701, 8.735, 4.699], "face": "(110)", "cells_in_the_ending": 1, "outer_planes_before_relaxing": "O₂, Lu at 0.4 Å, Si at 0.9 Å, O at 1.6 Å", "on_the_relaxed_bare_face": "each element's outermost atom lies at a depth of 0.0 Å for O, 0.6 Å for Lu and 0.9 Å for Si", "hse06_gap_eV": 6.72, "r2scan_rvv10_gap_without_spin_orbit_coupling_eV": 5.47, "spin_orbit_coupling_included": true, "bare_ionisation_energy_eV": 8.27, "bare_electron_affinity_eV": 1.54}, "film": {"formula": "YSi2", "space_group": "P6/mmm", "lattice_lengths_A": [4.067, 4.067, 3.975], "face": "(10-10)", "cells_in_the_ending": 1, "outer_planes_before_relaxing": "Si, Y at 1.2 Å, Si at 2.3 Å", "on_the_relaxed_bare_face": "each element's outermost atom lies at a depth of 0.0 Å for Si and 1.1 Å for Y", "note": "The lattice lengths are the unstrained crystal's, and the bare levels the strained film's.", "bare_work_function_eV": 4.56}, "fit": "5 cells of YSi₂(10-10) on 3 of Lu₂Si₂O₇(110), with [1-213] along [1-10], in 77.0 Å² and 192 atoms; the film is strained by +0.0% and −4.8% in the plane and +2.1% along its normal", "values": {"electron_barrier_eV": 2.49, "hole_barrier_eV": 4.23, "work_of_separation_J_per_m2": 0.71, "shortest_distance_across_A": 2.28, "interface_dipole_eV": 0.53}, "standard_errors": {}, "definitions": {"electron_barrier_eV": "The substrate's conduction edge less the Fermi level.", "hole_barrier_eV": "The Fermi level less the substrate's valence edge.", "work_of_separation_J_per_m2": "The energy to part the interface into two relaxed slabs, with the film still strained.", "shortest_distance_across_A": "The shortest distance between an atom of the substrate and one of the film.", "interface_dipole_eV": "How far joining raises the film's levels against the substrate's, from where a common vacuum level puts them."}, "search": ["the learned potential PET-MAD, with D3's dispersion, relaxed 32 placings, and has a work of separation of 0.76 J/m² for this one", "Lu₂Si₂O₇ ends, before relaxing and in one cell of its face, in O₂, Lu at 0.4 Å, Si at 0.9 Å, O at 1.6 Å", "YSi₂ ends, before relaxing and in one cell of its face, in Si, Y at 1.2 Å, Si at 2.3 Å"], "other_endings": [], "bonding": "shortest distance across 2.28 Å (Y–O, the film's atom first); contacts within 1.17 times their covalent radii and 0.7 Å of both atoms' shortest: Y–O 3.9 per nm² at 2.28–2.62 Å, Si–Lu 5.2 per nm² at 3.06–3.32 Å, Y–Lu 1.3 per nm² at 3.85 Å", "structure": {"cell_A": [[-0.704, 5.46, 0.0], [-14.098, 0.0, 0.0], [0.0, 0.0, 48.0]], "symbols": "O O Lu Si O O O Si Lu O O O O Lu Si O O O Si Lu O O O O Lu Si O O O Si Lu O O O O Lu Si O O O Si Lu O O O O Lu Si O O O Si Lu O O O O Lu Si O O O Si Lu O O O O Lu Si O O O Si Lu O O O O Lu Si O O O Si Lu O O O O Lu Si O O O Si Lu O O O O Lu Si O O O Si Lu O O O O Lu Si O O O Si Lu O O O O Lu Si O O O Si Lu O O Si Y Si Si Y Si Si Y Si Si Y Si Si Y Si Si Y Si Si Y Si Si Y Si Si Y Si Si Y Si Si Y Si Si Y Si Si Y Si Si Y Si Si Y Si Si Y Si Si Y Si Si Y Si Si Y Si Si Y Si", "substrate_atoms": 132, "positions_from_the_learned_potential_A": [[-6.64, 0.37, 6.86], [-9.79, 2.68, 6.6], [-8.3, 4.0, 7.26], [-5.93, 1.65, 7.52], [-7.05, 2.63, 8.28], [-4.98, 1.12, 8.77], [-8.99, 4.35, 9.21], [-9.16, 0.08, 9.9], [-7.54, 2.99, 10.37], [-6.41, 4.87, 10.69], [-8.25, 1.0, 10.9], [-6.12, 2.26, 11.98], [-8.68, 3.92, 12.0], [-6.81, 0.26, 12.41], [-5.19, 3.27, 12.86], [-6.12, 4.41, 13.58], [-9.16, 2.4, 14.02], [-7.51, 0.4, 14.46], [-8.43, 1.53, 15.19], [-6.81, 4.55, 15.64], [-4.94, 0.88, 16.05], [-7.51, 2.54, 16.07], [-5.41, 3.79, 17.22], [-7.98, 5.45, 17.24], [-6.11, 1.78, 17.66], [-9.19, 4.8, 18.1], [-9.41, 0.48, 18.83], [-8.46, 3.93, 19.27], [-6.8, 1.93, 19.71], [-7.73, 3.06, 20.43], [-5.4, 0.62, 20.88], [-8.94, 2.41, 21.29], [-6.8, 4.07, 21.31], [-9.38, 5.35, 22.43], [-6.52, 1.48, 22.62], [-5.34, 3.34, 22.9], [-7.78, 0.83, 23.41], [-8.63, 2.01, 24.15], [-7.92, 5.23, 24.52], [-5.71, 3.87, 24.97], [-6.91, 4.71, 25.68], [-9.41, 2.41, 26.15], [-7.61, 3.53, 26.58], [-5.77, 0.5, 26.6], [-1.94, 0.37, 6.86], [-5.09, 2.68, 6.6], [-3.6, 4.0, 7.26], [-1.24, 1.65, 7.52], [-2.35, 2.63, 8.28], [-0.28, 1.12, 8.77], [-4.29, 4.35, 9.21], [-4.46, 0.08, 9.9], [-2.84, 2.99, 10.37], [-1.71, 4.87, 10.69], [-3.55, 1.0, 10.9], [-1.42, 2.26, 11.98], [-3.98, 3.92, 12.0], [-2.11, 0.26, 12.41], [-0.49, 3.27, 12.86], [-1.42, 4.41, 13.58], [-4.46, 2.4, 14.02], [-2.81, 0.4, 14.46], [-3.73, 1.53, 15.19], [-2.11, 4.55, 15.64], [-0.24, 0.88, 16.05], [-2.81, 2.54, 16.07], [-0.71, 3.79, 17.22], [-3.28, 5.45, 17.24], [-1.41, 1.78, 17.66], [-4.49, 4.8, 18.1], [-4.71, 0.48, 18.83], [-3.76, 3.93, 19.27], [-2.1, 1.93, 19.71], [-3.03, 3.06, 20.43], [-0.7, 0.62, 20.88], [-4.24, 2.41, 21.29], [-2.1, 4.07, 21.31], [-4.65, 5.34, 22.4], [-1.81, 1.51, 22.63], [-0.64, 3.34, 22.95], [-3.04, 0.79, 23.4], [-3.97, 1.91, 24.15], [-3.14, 5.2, 24.49], [-1.2, 3.59, 25.11], [-2.27, 4.68, 25.78], [-4.67, 2.34, 26.14], [-3.25, 3.82, 26.76], [-0.8, 0.47, 26.44], [-11.34, 0.37, 6.86], [-0.39, 2.68, 6.6], [-13.0, 4.0, 7.26], [-10.63, 1.65, 7.52], [-11.75, 2.63, 8.28], [-9.68, 1.12, 8.77], [-13.69, 4.35, 9.21], [-13.86, 0.08, 9.9], [-12.24, 2.99, 10.37], [-11.11, 4.87, 10.69], [-12.95, 1.0, 10.9], [-10.82, 2.26, 11.98], [-13.38, 3.92, 12.0], [-11.51, 0.26, 12.41], [-9.89, 3.27, 12.86], [-10.82, 4.41, 13.58], [-13.86, 2.4, 14.02], [-12.21, 0.4, 14.46], [-13.13, 1.53, 15.19], [-11.51, 4.55, 15.64], [-9.64, 0.88, 16.05], [-12.21, 2.54, 16.07], [-10.11, 3.79, 17.22], [-12.68, 5.45, 17.24], [-10.81, 1.78, 17.66], [-13.88, 4.8, 18.1], [-14.11, 0.48, 18.83], [-13.16, 3.93, 19.27], [-11.5, 1.93, 19.71], [-12.43, 3.06, 20.43], [-10.1, 0.62, 20.88], [-13.64, 2.41, 21.29], [-11.5, 4.07, 21.31], [-14.09, 5.34, 22.31], [-11.2, 1.44, 22.63], [-10.07, 3.33, 22.9], [-12.48, 0.74, 23.33], [-13.31, 1.9, 24.14], [-12.75, 4.93, 24.29], [-10.48, 3.83, 25.0], [-11.73, 4.74, 25.55], [-13.95, 2.3, 26.14], [-12.42, 3.8, 26.68], [-10.62, 0.74, 26.03], [-10.52, 3.48, 41.4], [-10.16, 0.75, 40.3], [-12.91, 0.21, 39.1], [-11.71, 1.84, 37.89], [-12.06, 4.57, 36.68], [-11.71, 1.85, 35.55], [-10.51, 3.48, 34.34], [-10.13, 0.82, 33.25], [-12.85, 0.05, 31.98], [-11.69, 1.74, 30.87], [-12.25, 3.92, 28.95], [-11.22, 1.28, 28.6], [-12.91, 0.2, 41.4], [-13.26, 2.94, 40.3], [-1.92, 2.39, 39.1], [-0.71, 4.03, 37.89], [-0.36, 1.3, 36.68], [-0.72, 4.03, 35.55], [-12.91, 0.21, 34.34], [-13.28, 2.86, 33.23], [-1.98, 2.32, 32.01], [-0.71, 3.86, 30.84], [-0.41, 1.02, 29.64], [-0.88, 3.71, 28.59], [-5.02, 4.57, 41.4], [-4.66, 1.84, 40.3], [-7.42, 1.3, 39.1], [-6.21, 2.93, 37.89], [-5.86, 0.21, 36.68], [-6.21, 2.94, 35.55], [-5.01, 4.58, 34.34], [-4.66, 1.87, 33.26], [-7.26, 1.35, 31.97], [-6.17, 3.05, 30.72], [-5.98, 0.5, 29.02], [-6.63, 3.2, 28.29], [-1.92, 2.39, 41.4], [-2.27, 5.12, 40.3], [-5.02, 4.58, 39.1], [-3.11, 0.75, 37.89], [-3.46, 3.48, 36.68], [-3.11, 0.75, 35.55], [-1.91, 2.39, 34.34], [-2.27, 5.09, 33.18], [-5.04, 4.62, 31.98], [-3.3, 0.85, 30.74], [-3.63, 3.63, 29.23], [-3.13, 0.9, 28.48], [-7.41, 1.3, 41.4], [-7.76, 4.03, 40.3], [-10.52, 3.48, 39.1], [-9.31, 5.12, 37.89], [-8.96, 2.39, 36.68], [-9.31, 5.12, 35.55], [-7.41, 1.3, 34.34], [-7.77, 4.05, 33.18], [-10.66, 3.6, 31.98], [-9.35, 5.27, 30.88], [-8.93, 2.61, 29.89], [-9.76, 5.4, 28.58]], "relaxed_positions_A": [[-6.64, 0.37, 6.86], [-9.79, 2.68, 6.6], [-8.3, 4.0, 7.26], [-5.93, 1.65, 7.52], [-7.05, 2.63, 8.28], [-4.98, 1.12, 8.77], [-8.99, 4.35, 9.21], [-9.16, 0.08, 9.9], [-7.54, 2.99, 10.37], [-6.41, 4.87, 10.69], [-8.25, 1.0, 10.9], [-6.12, 2.26, 11.98], [-8.68, 3.92, 12.0], [-6.81, 0.26, 12.41], [-5.19, 3.27, 12.86], [-6.12, 4.41, 13.58], [-9.16, 2.4, 14.02], [-7.51, 0.4, 14.46], [-8.43, 1.53, 15.19], [-6.81, 4.55, 15.64], [-4.94, 0.88, 16.05], [-7.51, 2.54, 16.07], [-5.41, 3.79, 17.22], [-7.98, 5.45, 17.24], [-6.11, 1.78, 17.66], [-9.19, 4.8, 18.1], [-9.41, 0.48, 18.83], [-8.46, 3.93, 19.27], [-6.8, 1.93, 19.71], [-7.73, 3.06, 20.43], [-5.4, 0.62, 20.88], [-8.94, 2.41, 21.29], [-6.8, 4.07, 21.31], [-9.39, 5.34, 22.37], [-6.53, 1.52, 22.54], [-5.34, 3.33, 22.89], [-7.78, 0.84, 23.33], [-8.66, 2.0, 24.07], [-7.86, 5.26, 24.42], [-5.78, 3.77, 24.98], [-6.98, 4.67, 25.64], [-9.43, 2.37, 26.03], [-7.85, 3.63, 26.49], [-5.74, 0.46, 26.54], [-1.94, 0.37, 6.86], [-5.09, 2.68, 6.6], [-3.6, 4.0, 7.26], [-1.24, 1.65, 7.52], [-2.35, 2.63, 8.28], [-0.28, 1.12, 8.77], [-4.29, 4.35, 9.21], [-4.46, 0.08, 9.9], [-2.84, 2.99, 10.37], [-1.71, 4.87, 10.69], [-3.55, 1.0, 10.9], [-1.42, 2.26, 11.98], [-3.98, 3.92, 12.0], [-2.11, 0.26, 12.41], [-0.49, 3.27, 12.86], [-1.42, 4.41, 13.58], [-4.46, 2.4, 14.02], [-2.81, 0.4, 14.46], [-3.73, 1.53, 15.19], [-2.11, 4.55, 15.64], [-0.24, 0.88, 16.05], [-2.81, 2.54, 16.07], [-0.71, 3.79, 17.22], [-3.28, 5.45, 17.24], [-1.41, 1.78, 17.66], [-4.49, 4.8, 18.1], [-4.71, 0.48, 18.83], [-3.76, 3.93, 19.27], [-2.1, 1.93, 19.71], [-3.03, 3.06, 20.43], [-0.7, 0.62, 20.88], [-4.24, 2.41, 21.29], [-2.1, 4.07, 21.31], [-4.68, 5.33, 22.37], [-1.82, 1.5, 22.59], [-0.64, 3.33, 22.93], [-3.05, 0.78, 23.37], [-3.98, 1.9, 24.14], [-3.16, 5.13, 24.41], [-1.2, 3.54, 25.05], [-2.27, 4.63, 25.71], [-4.65, 2.33, 26.12], [-3.25, 3.79, 26.7], [-0.8, 0.45, 26.31], [-11.34, 0.37, 6.86], [-0.39, 2.68, 6.6], [-13.0, 4.0, 7.26], [-10.63, 1.65, 7.52], [-11.75, 2.63, 8.28], [-9.68, 1.12, 8.77], [-13.69, 4.35, 9.21], [-13.86, 0.08, 9.9], [-12.24, 2.99, 10.37], [-11.11, 4.87, 10.69], [-12.95, 1.0, 10.9], [-10.82, 2.26, 11.98], [-13.38, 3.92, 12.0], [-11.51, 0.26, 12.41], [-9.89, 3.27, 12.86], [-10.82, 4.41, 13.58], [-13.86, 2.4, 14.02], [-12.21, 0.4, 14.46], [-13.13, 1.53, 15.19], [-11.51, 4.55, 15.64], [-9.64, 0.88, 16.05], [-12.21, 2.54, 16.07], [-10.11, 3.79, 17.22], [-12.68, 5.45, 17.24], [-10.81, 1.78, 17.66], [-13.88, 4.8, 18.1], [-14.11, 0.48, 18.83], [-13.16, 3.93, 19.27], [-11.5, 1.93, 19.71], [-12.43, 3.06, 20.43], [-10.1, 0.62, 20.88], [-13.64, 2.41, 21.29], [-11.5, 4.07, 21.31], [-14.11, 5.33, 22.27], [-11.21, 1.44, 22.59], [-10.07, 3.33, 22.85], [-12.49, 0.74, 23.29], [-13.32, 1.9, 24.09], [-12.79, 4.91, 24.24], [-10.52, 3.77, 24.9], [-11.74, 4.69, 25.49], [-13.96, 2.27, 26.09], [-12.43, 3.76, 26.62], [-10.59, 0.67, 25.96], [-10.49, 3.46, 41.38], [-10.14, 0.74, 40.28], [-12.89, 0.19, 39.08], [-11.69, 1.83, 37.87], [-12.04, 4.56, 36.66], [-11.69, 1.83, 35.53], [-10.49, 3.47, 34.32], [-10.11, 0.8, 33.26], [-12.8, 0.03, 31.96], [-11.62, 1.74, 30.89], [-12.21, 3.9, 28.88], [-11.21, 1.28, 28.61], [-12.89, 0.19, 41.38], [-13.24, 2.92, 40.28], [-1.89, 2.38, 39.08], [-0.69, 4.01, 37.87], [-0.34, 1.28, 36.66], [-0.69, 4.01, 35.53], [-12.89, 0.19, 34.32], [-13.24, 2.86, 33.21], [-1.94, 2.29, 32.0], [-0.67, 3.86, 30.85], [-0.36, 1.03, 29.69], [-0.83, 3.72, 28.6], [-4.99, 4.56, 41.38], [-4.64, 1.83, 40.28], [-7.39, 1.28, 39.08], [-6.19, 2.92, 37.87], [-5.84, 0.19, 36.66], [-6.19, 2.92, 35.53], [-4.99, 4.56, 34.32], [-4.63, 1.85, 33.26], [-7.24, 1.34, 31.97], [-6.08, 2.98, 30.81], [-5.96, 0.44, 28.86], [-6.38, 3.16, 28.54], [-1.89, 2.37, 41.38], [-2.24, 5.1, 40.28], [-5.0, 4.56, 39.08], [-3.09, 0.74, 37.87], [-3.44, 3.47, 36.66], [-3.09, 0.74, 35.53], [-1.89, 2.38, 34.32], [-2.25, 5.08, 33.19], [-5.0, 4.64, 31.98], [-3.31, 0.87, 30.71], [-3.53, 3.62, 29.3], [-3.04, 0.89, 28.47], [-7.39, 1.28, 41.38], [-7.74, 4.01, 40.28], [-10.49, 3.47, 39.08], [-9.29, 5.1, 37.87], [-8.94, 2.38, 36.66], [-9.29, 5.11, 35.53], [-7.39, 1.28, 34.32], [-7.74, 4.04, 33.19], [-10.61, 3.61, 31.96], [-9.34, 5.33, 30.87], [-8.88, 2.68, 29.83], [-9.74, 5.46, 28.57]], "largest_force_eV_per_A": 0.065}, "run_times": ["structure search with the learned potential PET-MAD and D3 (192 atoms): 569 s on 16 vCPUs (AMD EPYC).", "r²SCAN+rVV10 potentials and edges of a bulk crystal in our DFT code (11 atoms): 4 s on 16 vCPUs (AMD EPYC).", "HSE06 band edges of a bulk crystal in our DFT code (11 atoms): 17 s on 16 vCPUs (AMD EPYC).", "r²SCAN+rVV10 relaxation of a slab in our DFT code, 3 runs (132 to 192 atoms): 843 to 5,101 s each on 16 vCPUs (Intel Xeon).", "r²SCAN+rVV10 single point of a slab in our DFT code, 2 runs (132 to 192 atoms): 455 to 2,173 s each on 16 vCPUs (Intel Xeon).", "r²SCAN+rVV10 relaxation of a slab in our DFT code (60 atoms): 90 s on 16 vCPUs (Intel Xeon).", "r²SCAN+rVV10 single point of a slab in our DFT code (60 atoms): 27 s on 16 vCPUs (Intel Xeon)."]}